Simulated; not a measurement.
{"material": "I-42m Zr₃GeO₈(101) on Fm-3m Li₂Te(110)", "family": "junctions of semiconductors and insulators", "design": {"substrate": "Li2Te", "film": "Zr3GeO8", "fit": 1}, "method": "One abrupt interface between two stoichiometric slabs in vacuum, at 0 K, with the film strained to the substrate. Indices are on the axes of each space group's standard setting. Each crystal was relaxed beforehand in r²SCAN+rVV10 in VASP. The learned potential PET-MAD ranked its faces and endings, and with D3 chose the arrangement, and but for magnetic metals and some other magnets set the film's thinning and inner displacements and each slab's far face, which DFT holds as they are. r²SCAN+rVV10 in our DFT code (PAW, 480 eV, dipole correction) relaxed up to 6 Å on each side of the interface, and the same atoms of each slab alone, for up to three pairs of endings. The values are those of the pair with the highest work of separation less the cost of its two cuts, which is the potential's less what the bare slabs gain in DFT. Band edges are those of the unstrained bulk crystals in HSE06, plus any spin–orbit shift from r²SCAN in VASP, lined up by the atoms' potentials in each slab's middle, and followed to the interface along any field there.", "check_against_measurements": {"summary": "The valence offsets were compared with published measurements on 103 pairs, whatever face was measured, and the conduction offsets on 40, many of them derived from measured gaps. They were 0.91 and 0.93 eV off (root mean square). Half of the valence offsets were within 0.38 eV, but 19 missed by over 1 eV, and the worst by 3.9 eV. Sorted afterwards, those with a face that is said to be made neutral by a partly filled plane, or with a warning of a field, did no better than predicting no change, and those with a gap of over 6 eV were about 1.2 eV off. The work and the dipole are unchecked. About a fifth of the library was added after this comparison: most of its magnets, ordered alloys and semimetals, every crystal of over 24 atoms, and those with Pr, Nd or a noble gas.", "properties": {"valence offset": {"bar": "missed, with a mean error in a change of 0.92 eV, against a bar of 0.35 and 1.76 for predicting no change", "least_change_taken_as_resolved": "0.95 eV"}, "conduction offset": {"bar": "missed, with a mean error in a change of 0.70 eV, against a bar of 0.35 and 1.42 for predicting no change", "least_change_taken_as_resolved": "0.95 eV"}}}, "known_limit": "Our DFT code often warns that a k-mesh, which is shifted off Γ, lacks the crystal's symmetry. For 107 bulk crystals with that warning, the HSE06 gaps were within 0.1 eV of VASP's. Its effect on the slabs is untested.", "warnings": ["Nothing tests how far the two crystals would react in time, or whether this interface could be grown. Other faces, endings or oxygen contents can give very different values."], "caution": "Some of these results are doubtful; see the notes after them.", "substrate": {"formula": "Li2Te", "space_group": "Fm-3m", "lattice_lengths_A": [6.484, 6.484, 6.484], "face": "(110)", "cells_in_the_ending": 1, "outer_planes_before_relaxing": "Li₂Te, Li₂Te at 2.3 Å", "on_the_relaxed_bare_face": "each element's outermost atom lies at a depth of 0.0 Å for Te and 0.2 Å for Li", "hse06_gap_eV": 2.92, "r2scan_rvv10_gap_without_spin_orbit_coupling_eV": 2.86, "spin_orbit_coupling_included": true, "bare_ionisation_energy_eV": 5.32, "bare_electron_affinity_eV": 2.4}, "film": {"formula": "Zr3GeO8", "space_group": "I-42m", "lattice_lengths_A": [5.009, 5.009, 10.454], "face": "(101)", "cells_in_the_ending": 1, "outer_planes_before_relaxing": "ZrO, O at 0.3 Å, ZrO at 1.2 Å, O₂ at 1.8 Å", "on_the_relaxed_bare_face": "each element's outermost atom lies at a depth of 0.0 Å for O, 0.6 Å for Zr and 2.6 Å for Ge", "note": "The lattice lengths are the unstrained crystal's, and the bare levels the strained film's.", "hse06_gap_eV": 5.72, "r2scan_rvv10_gap_without_spin_orbit_coupling_eV": 4.58, "spin_orbit_coupling_included": true, "bare_ionisation_energy_eV": 7.2, "bare_electron_affinity_eV": 1.49}, "fit": "3 cells of Zr₃GeO₈(101) on 3 of Li₂Te(110), with [11-1] along [001], in 89.2 Å² and 216 atoms; the film is strained by +3.2% and −0.8% in the plane and −1.0% along its normal", "values": {"valence_offset_eV": -3.03, "conduction_offset_eV": -0.24, "work_of_separation_J_per_m2": 1.21, "shortest_distance_across_A": 1.87, "interface_dipole_eV": -1.15, "alignment": "staggered (type II), with the lower conduction edge in Zr₃GeO₈ and the higher valence edge in Li₂Te"}, "standard_errors": {"work_of_separation_J_per_m2": 0.03, "valence_offset_eV": 0.34, "conduction_offset_eV": 0.34, "interface_dipole_eV": 0.42, "shortest_distance_across_A": 0.02}, "definitions": {"valence_offset_eV": "The film's valence edge less the substrate's.", "conduction_offset_eV": "The film's conduction edge less the substrate's.", "work_of_separation_J_per_m2": "The energy to part the interface into two relaxed slabs, with the film still strained.", "shortest_distance_across_A": "The shortest distance between an atom of the substrate and one of the film.", "interface_dipole_eV": "How far joining raises the film's levels against the substrate's, from where a common vacuum level puts them.", "standard_errors": "Rough allowances for tied endings, a field in a slab, charge in r²SCAN's bands or a semimetal's gap on the k-mesh. They aren't statistical, and leave out the method's own error."}, "search": ["the learned potential PET-MAD, with D3's dispersion, relaxed 30 placings of 3 pairs of endings, and has a work of separation of 1.46 J/m² for this one", "Li₂Te ends, before relaxing and in one cell of its face, in Li₂Te, Li₂Te at 2.3 Å", "Zr₃GeO₈ ends, before relaxing and in one cell of its face, in ZrO, O at 0.3 Å, ZrO at 1.2 Å, O₂ at 1.8 Å"], "other_endings": ["in the same DFT with Zr₃GeO₈ ending in O, ZrO at 0.6 Å, ZrO at 1.5 Å, O at 1.8 Å (the cut goes through a plane of O₂, and leaves it partly filled, with O), which ranks 0.00 J/m² behind: valence offset −3.03 eV, conduction offset −0.24 eV, dipole −1.20 eV and work of separation 1.27 J/m², with a bare ionisation energy of 7.15 eV for Zr₃GeO₈ and O–Li nearest across (its joined cell's furthest atom, of Li, moved 2.69 Å; less sure, for a field in a slab, a rearranged joined cell and the start of a reaction or of mixing)", "in the same DFT with Zr₃GeO₈ ending in ZrO, O₂ at 0.8 Å, Ge at 1.4 Å, O₂ at 2.0 Å, which ranks 0.01 J/m² behind: valence offset −3.66 eV, conduction offset −0.87 eV, dipole −1.95 eV and work of separation 1.25 J/m², with a bare ionisation energy of 7.03 eV for Zr₃GeO₈ and O–Li nearest across (its joined cell's furthest atom, of Li, moved 3.33 Å; less sure, for a field in a slab, a rearranged joined cell and the start of a reaction or of mixing)", "another pair of endings ties with the first, in this ranking or in the potential's alone, so its values could have come first"], "bonding": "shortest distance across 1.87 Å (O–Li, the film's atom first); contacts within 1.17 times their covalent radii and 0.7 Å of both atoms' shortest: O–Li 12.3 per nm² at 1.87–2.19 Å, Zr–Te 4.5 per nm² at 2.81–3.46 Å", "structure": {"cell_A": [[0.0, 6.484, 0.0], [-13.755, 0.0, 0.0], [0.0, 0.0, 50.4]], "symbols": "Li Li Te Li Li Te Li Li Te Li Li Te Li Li Te Li Li Te Li Li Te Li Li Te Li Li Te Li Li Te Li Li Te Li Li Te Li Li Te Li Li Te Li Li Te Li Li Te Li Li Te Li Li Te Li Li Te Li Li Te Li Li Te Li Li Te Li Li Te Li Li Te O Zr O O Ge O O Zr O O Zr O O Zr O O Ge O O Zr O O Zr O O Zr O O Ge O O Zr O O Zr O O Zr O O Ge O O Zr O O Zr O O Zr O O Ge O O Zr O O Zr O O Zr O O Ge O O Zr O O Zr O O Zr O O Ge O O Zr O O Zr O O Zr O O Ge O O Zr O O Zr O O Zr O O Ge O O Zr O O Zr O O Zr O O Ge O O Zr O O Zr O O Zr O O Ge O O Zr O O Zr O O Zr O O Ge O O Zr O O Zr O", "substrate_atoms": 72, "positions_from_the_learned_potential_A": [[-9.16, 4.67, 7.76], [-9.16, 1.81, 7.76], [-6.87, 3.24, 7.59], [-6.88, 1.65, 9.86], [-6.88, 4.84, 9.86], [-9.17, 0.0, 9.85], [-9.17, 4.86, 12.15], [-9.17, 1.62, 12.15], [-6.88, 3.24, 12.15], [-6.88, 1.62, 14.45], [-6.88, 4.86, 14.45], [-9.17, 0.0, 14.45], [-9.17, 4.86, 16.74], [-9.17, 1.62, 16.74], [-6.88, 3.24, 16.74], [-6.88, 1.62, 19.03], [-6.88, 4.86, 19.03], [-9.17, 0.0, 19.03], [-9.3, 5.07, 21.42], [-9.17, 1.95, 21.02], [-6.89, 3.34, 21.23], [-6.53, 0.88, 25.07], [-7.12, 4.98, 23.54], [-8.96, 0.74, 23.33], [-4.58, 4.67, 7.76], [-4.58, 1.81, 7.76], [-2.28, 3.24, 7.59], [-2.29, 1.65, 9.86], [-2.29, 4.84, 9.86], [-4.58, 0.0, 9.85], [-4.58, 4.86, 12.15], [-4.58, 1.62, 12.15], [-2.29, 3.24, 12.15], [-2.29, 1.62, 14.45], [-2.29, 4.86, 14.45], [-4.58, 0.0, 14.45], [-4.58, 4.86, 16.74], [-4.58, 1.62, 16.74], [-2.29, 3.24, 16.74], [-2.29, 1.62, 19.03], [-2.29, 4.86, 19.03], [-4.58, 0.0, 19.03], [-4.51, 4.6, 21.23], [-4.73, 1.48, 21.51], [-2.3, 2.97, 21.4], [-2.18, 0.75, 23.56], [-1.91, 2.88, 25.28], [-4.39, 5.67, 23.7], [-13.75, 4.67, 7.76], [-13.75, 1.81, 7.76], [-11.45, 3.24, 7.59], [-11.46, 1.65, 9.86], [-11.46, 4.84, 9.86], [-13.75, 0.0, 9.85], [0.0, 4.86, 12.15], [0.0, 1.62, 12.15], [-11.46, 3.24, 12.15], [-11.46, 1.62, 14.45], [-11.46, 4.86, 14.45], [0.0, 0.0, 14.45], [0.0, 4.86, 16.74], [0.0, 1.62, 16.74], [-11.46, 3.24, 16.74], [-11.46, 1.62, 19.03], [-11.46, 4.86, 19.03], [0.0, 0.0, 19.03], [-0.06, 4.76, 21.41], [-13.68, 1.67, 21.25], [-11.48, 3.34, 21.17], [-11.51, 2.21, 23.61], [-11.15, 5.01, 25.16], [-13.22, 0.07, 23.43], [-5.53, 2.77, 42.81], [-2.78, 5.77, 42.23], [-4.76, 6.01, 42.27], [-2.9, 1.41, 42.03], [-4.29, 2.44, 41.6], [-8.06, 1.84, 41.13], [-1.82, 6.04, 40.56], [-5.65, 5.81, 40.51], [-5.1, 1.6, 40.2], [-7.13, 0.13, 39.34], [-6.98, 2.31, 39.12], [-4.14, 5.8, 39.12], [-1.83, 6.39, 38.15], [-3.73, 1.13, 38.12], [-5.67, 1.74, 37.57], [-8.22, 1.49, 37.5], [-5.13, 4.43, 36.94], [-4.7, 6.06, 36.38], [-2.83, 1.41, 36.32], [-6.51, 1.03, 35.85], [-1.33, 5.81, 35.56], [-7.94, 2.11, 34.86], [-3.27, 6.48, 34.71], [-4.94, 1.37, 34.55], [-7.11, 6.3, 33.85], [-4.63, 3.19, 33.66], [-1.94, 5.92, 33.1], [-4.49, 5.67, 33.02], [-5.99, 6.44, 32.47], [-5.56, 1.6, 31.9], [-8.27, 1.27, 31.85], [-2.79, 5.21, 31.38], [-2.19, 1.34, 31.09], [-4.22, 6.3, 30.37], [-4.14, 2.01, 30.26], [-5.8, 3.4, 30.12], [-8.05, 1.83, 29.36], [-5.5, 5.22, 29.2], [-2.81, 1.47, 28.58], [-5.36, 1.23, 28.54], [-6.9, 1.9, 28.02], [-1.96, 5.71, 27.48], [-4.7, 5.56, 27.24], [-3.69, 0.92, 26.81], [-7.7, 1.1, 26.64], [-5.14, 1.98, 25.74], [-0.53, 6.05, 25.99], [-2.14, 0.92, 25.48], [-10.11, 0.61, 42.81], [-7.36, 3.61, 42.23], [-9.34, 3.85, 42.27], [-7.48, 5.74, 42.03], [-8.88, 0.28, 41.6], [-12.64, 6.16, 41.13], [-6.4, 3.88, 40.56], [-10.23, 3.65, 40.51], [-9.69, 5.93, 40.2], [-11.72, 4.45, 39.34], [-11.56, 0.15, 39.12], [-8.72, 3.64, 39.12], [-6.41, 4.22, 38.15], [-8.31, 5.46, 38.12], [-10.26, 6.07, 37.57], [-12.8, 5.81, 37.5], [-9.72, 2.26, 36.94], [-9.29, 3.9, 36.38], [-7.41, 5.73, 36.32], [-11.1, 5.36, 35.85], [-5.92, 3.64, 35.56], [-12.53, 6.43, 34.86], [-7.85, 4.32, 34.71], [-9.52, 5.7, 34.55], [-11.69, 4.14, 33.85], [-9.22, 1.03, 33.66], [-6.53, 3.76, 33.1], [-9.08, 3.51, 33.02], [-10.57, 4.28, 32.47], [-10.14, 5.92, 31.9], [-12.85, 5.59, 31.85], [-7.37, 3.05, 31.38], [-6.77, 5.66, 31.09], [-8.79, 4.13, 30.39], [-8.73, 6.33, 30.29], [-10.4, 1.23, 30.1], [-12.64, 6.15, 29.36], [-10.09, 3.06, 29.23], [-7.4, 5.81, 28.65], [-10.0, 5.44, 28.68], [-11.47, 6.17, 28.03], [-6.47, 3.59, 27.61], [-9.22, 3.27, 27.27], [-8.28, 5.08, 26.98], [-12.36, 5.35, 26.71], [-9.82, 6.04, 26.1], [-5.19, 3.99, 25.95], [-7.07, 4.75, 25.4], [-0.94, 4.93, 42.81], [-11.95, 1.45, 42.23], [-0.17, 1.69, 42.27], [-12.07, 3.57, 42.03], [-13.46, 4.6, 41.6], [-3.47, 4.0, 41.13], [-10.99, 1.72, 40.56], [-1.06, 1.49, 40.51], [-0.52, 3.76, 40.2], [-2.55, 2.29, 39.34], [-2.39, 4.47, 39.12], [-13.31, 1.48, 39.12], [-11.0, 2.06, 38.15], [-12.9, 3.3, 38.12], [-1.09, 3.9, 37.57], [-3.63, 3.65, 37.5], [-0.55, 0.1, 36.94], [-0.12, 1.74, 36.38], [-12.0, 3.57, 36.32], [-1.93, 3.2, 35.85], [-10.5, 1.48, 35.56], [-3.36, 4.27, 34.86], [-12.44, 2.16, 34.71], [-0.35, 3.54, 34.55], [-2.52, 1.97, 33.85], [-0.05, 5.35, 33.66], [-11.11, 1.6, 33.1], [-13.66, 1.35, 33.02], [-1.4, 2.12, 32.47], [-0.97, 3.76, 31.9], [-3.68, 3.43, 31.85], [-11.96, 0.89, 31.38], [-11.36, 3.5, 31.09], [-13.4, 1.98, 30.37], [-13.32, 4.18, 30.26], [-1.24, 5.56, 30.07], [-3.48, 4.0, 29.35], [-0.92, 0.91, 29.19], [-11.99, 3.59, 28.63], [-0.8, 3.36, 28.55], [-2.33, 4.05, 28.01], [-11.08, 1.36, 27.55], [-0.0, 1.17, 27.24], [-12.81, 3.01, 26.86], [-3.19, 3.28, 26.66], [-0.51, 3.98, 25.81], [-9.7, 1.6, 26.01], [-11.33, 2.86, 25.4]], "relaxed_positions_A": [[-9.16, 4.67, 7.76], [-9.16, 1.81, 7.76], [-6.87, 3.24, 7.59], [-6.88, 1.65, 9.86], [-6.88, 4.84, 9.86], [-9.17, 0.0, 9.85], [-9.17, 4.86, 12.15], [-9.17, 1.62, 12.15], [-6.88, 3.24, 12.15], [-6.88, 1.62, 14.45], [-6.88, 4.86, 14.45], [-9.17, 0.0, 14.45], [-9.17, 4.86, 16.74], [-9.17, 1.62, 16.74], [-6.88, 3.24, 16.74], [-6.88, 1.62, 19.03], [-6.88, 4.86, 19.03], [-9.17, 0.0, 19.03], [-9.26, 5.04, 21.36], [-9.16, 1.93, 21.02], [-6.87, 3.36, 21.28], [-6.55, 0.92, 25.01], [-7.13, 4.95, 23.55], [-8.94, 0.74, 23.4], [-4.58, 4.67, 7.76], [-4.58, 1.81, 7.76], [-2.28, 3.24, 7.59], [-2.29, 1.65, 9.86], [-2.29, 4.84, 9.86], [-4.58, 0.0, 9.85], [-4.58, 4.86, 12.15], [-4.58, 1.62, 12.15], [-2.29, 3.24, 12.15], [-2.29, 1.62, 14.45], [-2.29, 4.86, 14.45], [-4.58, 0.0, 14.45], [-4.58, 4.86, 16.74], [-4.58, 1.62, 16.74], [-2.29, 3.24, 16.74], [-2.29, 1.62, 19.03], [-2.29, 4.86, 19.03], [-4.58, 0.0, 19.03], [-4.49, 4.65, 21.22], [-4.71, 1.57, 21.39], [-2.27, 2.97, 21.56], [-2.14, 0.76, 23.52], [-1.94, 2.9, 25.17], [-4.38, 5.7, 23.8], [-13.75, 4.67, 7.76], [-13.75, 1.81, 7.76], [-11.45, 3.24, 7.59], [-11.46, 1.65, 9.86], [-11.46, 4.84, 9.86], [-13.75, 0.0, 9.85], [0.0, 4.86, 12.15], [0.0, 1.62, 12.15], [-11.46, 3.24, 12.15], [-11.46, 1.62, 14.45], [-11.46, 4.86, 14.45], [0.0, 0.0, 14.45], [0.0, 4.86, 16.74], [0.0, 1.62, 16.74], [-11.46, 3.24, 16.74], [-11.46, 1.62, 19.03], [-11.46, 4.86, 19.03], [0.0, 0.0, 19.03], [-0.06, 4.76, 21.32], [-13.65, 1.65, 21.22], [-11.47, 3.35, 21.22], [-11.52, 2.21, 23.61], [-11.17, 5.01, 25.11], [-13.18, 0.01, 23.44], [-5.54, 2.74, 42.82], [-2.8, 5.74, 42.24], [-4.77, 5.98, 42.28], [-2.91, 1.39, 42.04], [-4.31, 2.42, 41.61], [-8.07, 1.82, 41.14], [-1.83, 6.02, 40.57], [-5.67, 5.79, 40.52], [-5.12, 1.58, 40.21], [-7.15, 0.1, 39.35], [-7.0, 2.28, 39.13], [-4.15, 5.78, 39.13], [-1.84, 6.36, 38.16], [-3.74, 1.11, 38.13], [-5.69, 1.72, 37.58], [-8.24, 1.47, 37.51], [-5.15, 4.4, 36.95], [-4.72, 6.04, 36.39], [-2.84, 1.39, 36.33], [-6.53, 1.01, 35.86], [-1.35, 5.78, 35.57], [-7.96, 2.09, 34.87], [-3.28, 6.45, 34.72], [-4.96, 1.35, 34.56], [-7.12, 6.27, 33.86], [-4.65, 3.17, 33.67], [-1.96, 5.9, 33.11], [-4.51, 5.65, 33.03], [-6.0, 6.42, 32.48], [-5.57, 1.57, 31.92], [-8.29, 1.24, 31.86], [-2.8, 5.19, 31.39], [-2.21, 1.31, 31.1], [-4.23, 6.26, 30.4], [-4.15, 1.98, 30.22], [-5.81, 3.38, 30.16], [-8.06, 1.8, 29.38], [-5.51, 5.2, 29.2], [-2.83, 1.42, 28.59], [-5.4, 1.18, 28.59], [-6.91, 1.89, 28.03], [-1.94, 5.69, 27.51], [-4.7, 5.53, 27.28], [-3.69, 0.89, 26.75], [-7.71, 1.05, 26.67], [-5.16, 1.96, 25.79], [-0.53, 6.03, 25.98], [-2.11, 0.93, 25.5], [-10.13, 0.58, 42.82], [-7.38, 3.58, 42.24], [-9.36, 3.82, 42.28], [-7.5, 5.71, 42.04], [-8.9, 0.25, 41.61], [-12.66, 6.14, 41.14], [-6.42, 3.85, 40.57], [-10.25, 3.63, 40.52], [-9.71, 5.9, 40.21], [-11.73, 4.43, 39.35], [-11.58, 0.12, 39.13], [-8.74, 3.61, 39.13], [-6.43, 4.2, 38.16], [-8.33, 5.43, 38.13], [-10.27, 6.04, 37.58], [-12.82, 5.79, 37.51], [-9.73, 2.24, 36.95], [-9.3, 3.88, 36.39], [-7.43, 5.71, 36.33], [-11.12, 5.33, 35.86], [-5.94, 3.62, 35.57], [-12.55, 6.41, 34.87], [-7.87, 4.29, 34.72], [-9.54, 5.67, 34.56], [-11.71, 4.11, 33.86], [-9.24, 1.01, 33.67], [-6.54, 3.74, 33.11], [-9.09, 3.48, 33.03], [-10.59, 4.26, 32.48], [-10.16, 5.89, 31.92], [-12.87, 5.56, 31.86], [-7.39, 3.03, 31.39], [-6.79, 5.64, 31.1], [-8.81, 4.08, 30.43], [-8.74, 6.3, 30.27], [-10.4, 1.22, 30.15], [-12.63, 6.11, 29.37], [-10.1, 3.03, 29.21], [-7.43, 5.77, 28.67], [-10.03, 5.4, 28.74], [-11.46, 6.15, 28.01], [-6.46, 3.57, 27.66], [-9.22, 3.26, 27.29], [-8.3, 5.08, 26.96], [-12.39, 5.31, 26.74], [-9.9, 6.02, 26.2], [-5.2, 3.98, 25.96], [-7.11, 4.67, 25.43], [-0.96, 4.9, 42.82], [-11.97, 1.42, 42.24], [-0.19, 1.66, 42.28], [-12.08, 3.55, 42.04], [-13.48, 4.58, 41.61], [-3.49, 3.98, 41.14], [-11.0, 1.69, 40.57], [-1.08, 1.46, 40.52], [-0.54, 3.74, 40.21], [-2.56, 2.26, 39.35], [-2.41, 4.45, 39.13], [-13.32, 1.45, 39.13], [-11.01, 2.04, 38.16], [-12.91, 3.27, 38.13], [-1.1, 3.88, 37.58], [-3.65, 3.63, 37.51], [-0.56, 0.08, 36.95], [-0.13, 1.72, 36.39], [-12.01, 3.55, 36.33], [-1.95, 3.17, 35.86], [-10.52, 1.46, 35.57], [-3.38, 4.25, 34.87], [-12.45, 2.13, 34.72], [-0.37, 3.51, 34.56], [-2.54, 1.95, 33.86], [-0.07, 5.33, 33.67], [-11.13, 1.57, 33.11], [-13.68, 1.32, 33.03], [-1.42, 2.1, 32.48], [-0.99, 3.73, 31.92], [-3.7, 3.4, 31.86], [-11.97, 0.87, 31.39], [-11.38, 3.48, 31.1], [-13.41, 1.93, 30.4], [-13.33, 4.16, 30.23], [-1.25, 5.54, 30.1], [-3.47, 3.97, 29.36], [-0.93, 0.88, 29.16], [-12.01, 3.56, 28.64], [-0.82, 3.32, 28.58], [-2.34, 4.03, 28.0], [-11.06, 1.35, 27.62], [0.01, 1.15, 27.27], [-12.83, 3.01, 26.85], [-3.2, 3.25, 26.67], [-0.54, 3.95, 25.84], [-9.72, 1.58, 26.01], [-11.34, 2.85, 25.44]], "largest_force_eV_per_A": 0.015}, "notes_on_the_results": {"warnings": ["The slab of Zr₃GeO₈ carries a field, by which its levels are put 0.87 eV higher at the interface than in its middle. The values are less sure for that.", "The joined cell has rearranged, moving an atom of Li in Li₂Te by 2.5 Å, and another search could end elsewhere.", "The crystals have begun to react or mix, and the values include that. These atoms have lost at least half of their shortest bonds to their own crystal, and are bonded to the other: 1 Li of Li₂Te (from Te to O)."]}, "run_times": ["structure search with the learned potential PET-MAD and D3 (216 atoms): 701 s on 16 vCPUs (AMD EPYC).", "r²SCAN+rVV10 potentials and edges of a bulk crystal in our DFT code, 2 runs (3 to 12 atoms): 5 to 9 s each on 16 vCPUs (AMD EPYC, Intel Xeon).", "HSE06 band edges of a bulk crystal in our DFT code, 2 runs (3 to 12 atoms): 6 to 13 s each on 16 vCPUs (AMD EPYC, Intel Xeon).", "r²SCAN+rVV10 relaxation of a slab in our DFT code, 7 runs (72 to 216 atoms): 58 to 2,209 s each on 16 vCPUs (Intel Xeon).", "r²SCAN+rVV10 single point of a slab in our DFT code, 7 runs (72 to 216 atoms): 46 to 298 s each on 16 vCPUs (Intel Xeon)."]}